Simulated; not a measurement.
{"material": "R-3m LaCuO₂(01-12) on Pmn2₁ Cu₂ZnSiS₄(010)", "family": "junctions of semiconductors and insulators", "design": {"substrate": "Cu2ZnSiS4", "film": "LaCuO2", "fit": 1}, "method": "One abrupt interface between two stoichiometric slabs in vacuum, at 0 K, with the film strained to the substrate. Indices are on the axes of each space group's standard setting. Each crystal was relaxed beforehand in r²SCAN+rVV10 in VASP. The learned potential PET-MAD ranked its faces and endings, and with D3 chose the arrangement, and but for magnetic metals and some other magnets set the film's thinning and inner displacements and each slab's far face, which DFT holds as they are. r²SCAN+rVV10 in our DFT code (PAW, 480 eV, dipole correction) relaxed up to 6 Å on each side of the interface, and the same atoms of each slab alone, for up to three pairs of endings. The values are those of the pair with the highest work of separation less the cost of its two cuts, which is the potential's less what the bare slabs gain in DFT. Band edges are those of the unstrained bulk crystals in HSE06, plus any spin–orbit shift from r²SCAN in VASP, lined up by the atoms' potentials in each slab's middle, and followed to the interface along any field there.", "check_against_measurements": {"summary": "The valence offsets were compared with published measurements on 103 pairs, whatever face was measured, and the conduction offsets on 40, many of them derived from measured gaps. They were 0.91 and 0.93 eV off (root mean square). Half of the valence offsets were within 0.38 eV, but 19 missed by over 1 eV, and the worst by 3.9 eV. Sorted afterwards, those with a face that is said to be made neutral by a partly filled plane, or with a warning of a field, did no better than predicting no change, and those with a gap of over 6 eV were about 1.2 eV off. The work and the dipole are unchecked. About a fifth of the library was added after this comparison: most of its magnets, ordered alloys and semimetals, every crystal of over 24 atoms, and those with Pr, Nd or a noble gas.", "properties": {"valence offset": {"bar": "missed, with a mean error in a change of 0.92 eV, against a bar of 0.35 and 1.76 for predicting no change", "least_change_taken_as_resolved": "0.95 eV"}, "conduction offset": {"bar": "missed, with a mean error in a change of 0.70 eV, against a bar of 0.35 and 1.42 for predicting no change", "least_change_taken_as_resolved": "0.95 eV"}}}, "known_limit": "Our DFT code often warns that a k-mesh, which is shifted off Γ, lacks the crystal's symmetry. For 107 bulk crystals with that warning, the HSE06 gaps were within 0.1 eV of VASP's. Its effect on the slabs is untested.", "warnings": ["Nothing tests how far the two crystals would react in time, or whether this interface could be grown. Other faces, endings or oxygen contents can give very different values."], "substrate": {"formula": "Cu2ZnSiS4", "space_group": "Pmn2_1", "lattice_lengths_A": [7.283, 6.384, 6.099], "face": "(010)", "cells_in_the_ending": 1, "outer_planes_before_relaxing": "Cu₂S₂, ZnSiS₂ at 1.1 Å", "on_the_relaxed_bare_face": "each element's outermost atom lies at a depth of 0.0 Å for S, 0.7 Å for Cu, 1.1 Å for Si and 1.2 Å for Zn", "hse06_gap_eV": 2.7, "r2scan_rvv10_gap_without_spin_orbit_coupling_eV": 1.81, "spin_orbit_coupling_included": true, "bare_ionisation_energy_eV": 5.8, "bare_electron_affinity_eV": 3.1}, "film": {"formula": "LaCuO2", "space_group": "R-3m", "lattice_lengths_A": [3.832, 3.832, 16.906], "face": "(01-12)", "cells_in_the_ending": 1, "outer_planes_before_relaxing": "O, LaCu at 0.7 Å, O at 1.3 Å", "on_the_relaxed_bare_face": "each element's outermost atom lies at a depth of 0.0 Å for O, 0.6 Å for La and 0.6 Å for Cu", "note": "The lattice lengths are the unstrained crystal's, and the bare levels the strained film's.", "hse06_gap_eV": 3.82, "r2scan_rvv10_gap_without_spin_orbit_coupling_eV": 2.72, "spin_orbit_coupling_included": true, "bare_ionisation_energy_eV": 5.33, "bare_electron_affinity_eV": 1.52}, "fit": "2 cells of LaCuO₂(01-12) on 1 of Cu₂ZnSiS₄(010), with [01-1-1] along [001], in 44.4 Å² and 96 atoms; the film is strained by +0.7% and −5.0% in the plane and +1.8% along its normal", "values": {"valence_offset_eV": -0.7, "conduction_offset_eV": 0.41, "work_of_separation_J_per_m2": 0.9, "shortest_distance_across_A": 2.03, "interface_dipole_eV": -1.17, "alignment": "straddling (type I), with the lower conduction edge in Cu₂ZnSiS₄ and the higher valence edge in Cu₂ZnSiS₄"}, "standard_errors": {}, "definitions": {"valence_offset_eV": "The film's valence edge less the substrate's.", "conduction_offset_eV": "The film's conduction edge less the substrate's.", "work_of_separation_J_per_m2": "The energy to part the interface into two relaxed slabs, with the film still strained.", "shortest_distance_across_A": "The shortest distance between an atom of the substrate and one of the film.", "interface_dipole_eV": "How far joining raises the film's levels against the substrate's, from where a common vacuum level puts them."}, "search": ["the learned potential PET-MAD, with D3's dispersion, relaxed 32 placings, and has a work of separation of 0.95 J/m² for this one", "Cu₂ZnSiS₄ ends, before relaxing and in one cell of its face, in Cu₂S₂, ZnSiS₂ at 1.1 Å", "LaCuO₂ ends, before relaxing and in one cell of its face, in O, LaCu at 0.7 Å, O at 1.3 Å"], "other_endings": [], "bonding": "shortest distance across 2.03 Å (O–Cu, the film's atom first); contacts within 1.17 times their covalent radii and 0.7 Å of both atoms' shortest: O–Cu 4.5 per nm² at 2.03 Å, La–S 11.3 per nm² at 3.41–3.62 Å, La–Si 2.3 per nm² at 3.67 Å, La–Zn 2.3 per nm² at 3.76 Å", "structure": {"cell_A": [[6.099, 0.0, 0.0], [0.0, 7.283, 0.0], [0.0, 0.0, 50.4]], "symbols": "S S Cu Cu S Si Zn S S Zn Si S Cu Cu S S S S Cu Cu S Si Zn S S Zn Si S Cu Cu S S S S Cu Cu S Si Zn S S Zn Si S Cu Cu S S O La Cu O O La Cu O O La Cu O O La Cu O O La Cu O O La Cu O O La Cu O O La Cu O O La Cu O O La Cu O O La Cu O O La Cu O", "substrate_atoms": 48, "positions_from_the_learned_potential_A": [[0.71, 1.73, 7.35], [0.71, 5.56, 7.35], [2.79, 1.82, 8.04], [2.79, 5.46, 8.04], [4.01, 7.28, 8.37], [0.08, 0.0, 8.43], [0.13, 3.65, 8.57], [3.85, 3.64, 8.71], [0.76, 0.0, 10.48], [3.09, 0.0, 10.53], [3.1, 3.64, 10.71], [0.96, 3.64, 10.75], [6.09, 1.79, 11.67], [6.09, 5.5, 11.66], [3.83, 1.9, 11.73], [3.83, 5.39, 11.73], [0.77, 1.73, 13.83], [0.77, 5.55, 13.83], [3.03, 1.84, 13.87], [3.03, 5.44, 13.87], [4.0, 0.0, 14.81], [0.05, 0.0, 14.87], [0.04, 3.64, 14.99], [3.8, 3.64, 15.04], [0.75, 0.0, 16.89], [3.09, 0.0, 16.93], [3.09, 3.64, 17.05], [0.95, 3.64, 17.12], [6.08, 1.8, 18.06], [6.08, 5.48, 18.06], [3.82, 1.91, 18.1], [3.82, 5.37, 18.1], [0.75, 1.72, 20.23], [0.75, 5.56, 20.23], [3.01, 1.83, 20.23], [3.01, 5.45, 20.23], [4.0, 7.28, 21.16], [0.03, 7.28, 21.29], [0.03, 3.64, 21.37], [3.8, 3.64, 21.35], [0.71, 0.0, 23.33], [3.06, 0.0, 23.23], [3.07, 3.64, 23.35], [0.93, 3.64, 23.5], [6.07, 1.82, 24.53], [6.06, 5.47, 24.53], [3.78, 1.92, 24.44], [3.78, 5.36, 24.44], [3.44, 7.28, 43.05], [2.16, 1.82, 42.53], [5.1, 0.0, 42.4], [0.7, 3.64, 41.86], [2.25, 1.82, 40.16], [0.84, 7.28, 39.45], [3.9, 1.82, 39.45], [5.56, 1.81, 38.74], [0.99, 7.27, 37.02], [5.69, 1.82, 36.32], [2.65, 7.28, 36.32], [4.31, 3.65, 35.62], [5.87, 1.81, 33.87], [4.47, 0.0, 33.18], [1.43, 1.82, 33.17], [3.09, 1.83, 32.48], [4.6, 0.01, 30.72], [3.15, 1.83, 30.06], [0.11, 0.01, 29.89], [1.79, 3.65, 29.22], [3.5, 1.84, 27.73], [2.19, 0.01, 26.86], [5.25, 1.81, 27.26], [0.76, 1.81, 26.43], [3.44, 3.64, 43.05], [2.16, 5.46, 42.53], [5.1, 3.64, 42.4], [0.7, 7.28, 41.86], [2.25, 5.46, 40.16], [0.84, 3.64, 39.45], [3.9, 5.46, 39.45], [5.56, 5.46, 38.74], [0.99, 3.63, 37.02], [5.69, 5.46, 36.32], [2.65, 3.64, 36.32], [4.31, 0.01, 35.62], [5.87, 5.45, 33.87], [4.47, 3.64, 33.18], [1.43, 5.46, 33.17], [3.09, 5.48, 32.48], [4.6, 3.65, 30.73], [3.15, 5.47, 30.06], [0.11, 3.65, 29.9], [1.79, 0.01, 29.22], [3.5, 5.47, 27.73], [2.17, 3.65, 26.85], [5.25, 5.5, 27.26], [0.76, 5.5, 26.43]], "relaxed_positions_A": [[0.71, 1.73, 7.35], [0.71, 5.56, 7.35], [2.79, 1.82, 8.04], [2.79, 5.46, 8.04], [4.01, 7.28, 8.37], [0.08, 0.0, 8.43], [0.13, 3.65, 8.57], [3.85, 3.64, 8.71], [0.76, 0.0, 10.48], [3.09, 0.0, 10.53], [3.1, 3.64, 10.71], [0.96, 3.64, 10.75], [6.09, 1.79, 11.67], [6.09, 5.5, 11.66], [3.83, 1.9, 11.73], [3.83, 5.39, 11.73], [0.77, 1.73, 13.83], [0.77, 5.55, 13.83], [3.03, 1.84, 13.87], [3.03, 5.44, 13.87], [4.0, 0.0, 14.81], [0.05, 0.0, 14.87], [0.04, 3.64, 14.99], [3.8, 3.64, 15.04], [0.75, 0.0, 16.89], [3.09, 0.0, 16.93], [3.09, 3.64, 17.05], [0.95, 3.64, 17.12], [6.08, 1.8, 18.06], [6.08, 5.48, 18.06], [3.82, 1.91, 18.1], [3.82, 5.37, 18.1], [0.76, 1.72, 20.22], [0.76, 5.56, 20.22], [3.01, 1.83, 20.24], [3.01, 5.46, 20.24], [3.99, 7.28, 21.17], [0.04, 7.28, 21.3], [0.03, 3.64, 21.38], [3.8, 3.64, 21.36], [0.71, 0.0, 23.33], [3.06, 0.0, 23.26], [3.07, 3.64, 23.36], [0.93, 3.64, 23.5], [6.06, 1.82, 24.56], [6.06, 5.47, 24.56], [3.77, 1.93, 24.45], [3.77, 5.36, 24.45], [3.41, 7.28, 43.12], [2.14, 1.82, 42.6], [5.07, 0.0, 42.47], [0.68, 3.64, 41.93], [2.22, 1.82, 40.23], [0.82, 7.28, 39.52], [3.88, 1.82, 39.52], [5.53, 1.82, 38.82], [0.96, 7.27, 37.09], [5.67, 1.82, 36.39], [2.62, 7.28, 36.39], [4.28, 3.66, 35.69], [5.84, 1.81, 33.94], [4.45, 0.0, 33.25], [1.4, 1.82, 33.24], [3.06, 1.84, 32.55], [4.6, 0.01, 30.77], [3.15, 1.83, 30.12], [0.11, 0.01, 29.95], [1.77, 3.65, 29.27], [3.52, 1.84, 27.77], [2.2, 0.01, 26.92], [5.24, 1.8, 27.24], [0.76, 1.8, 26.43], [3.41, 3.64, 43.12], [2.14, 5.46, 42.6], [5.07, 3.64, 42.47], [0.68, 7.28, 41.93], [2.22, 5.46, 40.23], [0.82, 3.64, 39.52], [3.88, 5.46, 39.52], [5.53, 5.46, 38.82], [0.96, 3.63, 37.09], [5.67, 5.46, 36.39], [2.62, 3.64, 36.39], [4.28, 0.02, 35.69], [5.84, 5.45, 33.94], [4.45, 3.64, 33.25], [1.4, 5.46, 33.24], [3.06, 5.48, 32.55], [4.6, 3.65, 30.78], [3.15, 5.47, 30.12], [0.11, 3.65, 29.96], [1.78, 0.01, 29.26], [3.52, 5.46, 27.77], [2.15, 3.65, 26.91], [5.24, 5.5, 27.23], [0.76, 5.5, 26.43]], "largest_force_eV_per_A": 0.045}, "run_times": ["structure search with the learned potential PET-MAD and D3 (96 atoms): 239 s on 16 vCPUs (AMD EPYC).", "r²SCAN+rVV10 potentials and edges of a bulk crystal in our DFT code, 2 runs (4 to 16 atoms): 9 to 27 s each on 16 vCPUs (AMD EPYC, Intel Xeon).", "HSE06 band edges of a bulk crystal in our DFT code, 2 runs (4 to 16 atoms): 7 to 15 s each on 16 vCPUs (AMD EPYC).", "r²SCAN+rVV10 relaxation of a slab in our DFT code, 3 runs (48 to 96 atoms): 47 to 393 s each on 16 vCPUs (AMD EPYC, Intel Xeon).", "r²SCAN+rVV10 single point of a slab in our DFT code, 3 runs (48 to 96 atoms): 32 to 285 s each on 16 vCPUs (AMD EPYC, Intel Xeon)."]}